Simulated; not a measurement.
{"formula": "Ba2HfTe2S2", "space_group": "I4/mmm", "property": "Bader charges", "method": {"name": "r²SCAN+rVV10, with Bader's analysis of the density", "program": "our DFT code", "known_error": "In our tests on over 100 crystals, our DFT code's and VASP's mean charges of an element differed by 0.01 e in the median, and by about 0.3 e at most, in perchlorates, where our DFT code's match a calculation with all the electrons."}, "notes": ["A Bader charge is not an oxidation state: in a salt it's usually smaller, and in an alloy it also counts how the atoms share the space.", "Our own script averages the atoms' charges, and gives any maximum of the density on a bond between two like atoms of a non-metal or metalloid to those atoms.", "The values leave out spin–orbit coupling.", "The remaining notes are on the crystal's structure and ground state.", "The ground state's two gaps alone don't show whether spin–orbit coupling has inverted the bands.", "With spin–orbit coupling a gap in r²SCAN+rVV10 is usually too narrow, unless the bands are inverted, so it needn't be nearer the real one than the gap without."], "caution": "The crystal's structure or ground state is in some doubt; see the notes after the results.", "values": {"mean_charges_e": {"Ba": 1.46, "Hf": 2.11, "Te": -1.22, "S": -1.3}, "mean_basin_volumes_Å3": {"Ba": 27.3, "Hf": 12.9, "Te": 47.9, "S": 26.8}}, "structure": {"cell": {"a": 4.995, "c": 17.385}, "sites": [["Ba", "4e", 0, 0, 0.3689], ["Hf", "2a", 0, 0, 0], ["Te", "4e", 0, 0, 0.1674], ["S", "4c", 0, 0.5, 0]], "relaxed_in": "r²SCAN+rVV10", "starting_structure": "a guess, made by putting other elements into another crystal's structure, and relaxing or resizing it with learned potentials"}, "ground_state": {"method": "r²SCAN+rVV10", "program": "our DFT code", "energy_above_hull_meV_per_atom": 0, "magnetic_order": "none"}, "notes_on_the_results": {"notes": ["The remaining notes are on the crystal's structure and ground state.", "In r²SCAN+rVV10, a gap as narrow as this crystal's is often half the real one, or less."]}, "run_times": {"this_property": ["Our DFT code, r²SCAN+rVV10 single point with Bader charges (7 atoms, 243 k-points): 19 s on 4 vCPUs (AMD EPYC)."]}}